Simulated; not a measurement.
{"material": "Pm-3n V₃Sn(110) on P-4m2 InGaP₂(100) [zincblende (110)]", "family": "metals on semiconductors and insulators", "design": {"substrate": "InGaP2", "film": "V3Sn", "fit": 1}, "method": "One abrupt interface between two stoichiometric slabs in vacuum, at 0 K, with the film strained to the substrate. Indices are on the axes of each space group's standard setting. Each crystal was relaxed beforehand in r²SCAN+rVV10 in VASP. The learned potential PET-MAD ranked its faces and endings, and with D3 chose the arrangement, and but for magnetic metals and some other magnets set the film's thinning and inner displacements and each slab's far face, which DFT holds as they are. r²SCAN+rVV10 in our DFT code (PAW, 480 eV, dipole correction) relaxed up to 6 Å on each side of the interface, and the same atoms of each slab alone, for up to three pairs of endings. The values are those of the pair with the highest work of separation less the cost of its two cuts, which is the potential's less what the bare slabs gain in DFT. Band edges are those of the unstrained bulk crystals in HSE06, plus any spin–orbit shift from r²SCAN in VASP, lined up by the atoms' potentials in each slab's middle, and followed to the interface along any field there.", "check_against_measurements": {"summary": "The barriers were compared with published measurements on 249 pairs, whatever face was measured and with a pair's two barriers related by its measured gap, and were 0.45 eV off for electrons and 0.53 for holes (root mean square), with the largest misses on wide gaps. Their differences between two substrates under one metal beat predicting none, though for electrons only narrowly without the gaps of over 5 eV, but those between two metals on one substrate didn't: they were 0.44 eV off against 0.38, though 70% of those measured at 0.2 eV or more had the right sign. The works were compared with those of 62 pairs, mostly from liquid drops on ceramics or glass and then raised by 28% (the median by which the solid metals' calculated surface energies exceed their liquids' measured surface tensions), and were 0.76 J/m² too high on average, most of all on nitrides, SiC and diamond, and their differences were worse than predicting none (1.04 against 0.54 J/m²). The dipole is unchecked. Where two metals' barriers were calculated to differ by 0.65 eV or more, the measured difference was typically a third of that, so a ranking of metals is the calculation's, and may not hold in real contacts. The 25 electron barriers that were calculated at 0.6 eV or less, with 1.5 eV or more for holes, were 0.5 eV too low on average. About a fifth of the library was added after this comparison: most of its magnets, ordered alloys and semimetals, every crystal of over 24 atoms, and those with Pr, Nd or a noble gas. Eleven electron barriers with those metals, seven of them Cr's, were then 0.77 eV off, or 0.43 without Cr on BN, which was 2.2 eV too low. Three more were stopped unfinished.", "properties": {"electron barrier": {"bar": "missed, with an error in a change of substrate of 0.63 eV, against a bar of 0.40 and 1.31 for predicting no change", "least_change_taken_as_resolved": "0.65 eV"}, "hole barrier": {"bar": "missed, with an error in a change of substrate of 0.80 eV, against a bar of 0.40 and 1.71 for predicting no change", "least_change_taken_as_resolved": "0.8 eV"}}, "failed": {"a barrier's change between two metals on one substrate": "an error of 0.44 eV, against a bar of 0.40 and 0.38 for predicting no change", "work of separation": "an error in a change of 1.04 J/m², against a bar of 0.45 and 0.54 for predicting no change"}}, "known_limit": "Against measurements of liquid metals on crystals with a gap, this method's works of separation did worse than predicting no change. They are those of ideal, clean faces, and can be many times the measured ones, above all on diamond, SiC and nitrides.", "warnings": ["Under this face, InGaP₂'s ordered cell has planes with unlike shares of In and Ga, where a random alloy's are alike. So its bare levels and the values belong to this ordering and ending, and needn't be the alloy's.", "InGaP₂ is a small ordered cell, which stands for a crystal whose mixed atoms are usually disordered. Its gap and band edges may differ from a random one's by a few tenths of an eV.", "Nothing tests how far the two crystals would react in time, or whether this interface could be grown. Other faces, endings or oxygen contents can give very different values."], "caution": "Some of these results are doubtful; see the notes after them.", "substrate": {"formula": "InGaP2", "space_group": "P-4m2", "lattice_lengths_A": [3.985, 3.985, 5.709], "face": "(100)", "cells_in_the_ending": 1, "outer_planes_before_relaxing": "GaP, InP at 2.0 Å", "on_the_relaxed_bare_face": "each element's outermost atom lies at a depth of 0.0 Å for P, 0.7 Å for Ga and 2.1 Å for In", "hse06_gap_eV": 1.78, "r2scan_rvv10_gap_without_spin_orbit_coupling_eV": 1.39, "spin_orbit_coupling_included": true, "bare_ionisation_energy_eV": 5.76, "bare_electron_affinity_eV": 3.98}, "film": {"formula": "V3Sn", "space_group": "Pm-3n", "lattice_lengths_A": [4.928, 4.928, 4.928], "face": "(110)", "cells_in_the_ending": 1, "outer_planes_before_relaxing": "V₂, V₂ at 0.9 Å, V₂ at 1.7 Å, Sn₂ at 2.6 Å", "on_the_relaxed_bare_face": "each element's outermost atom lies at a depth of 0.0 Å for V and 2.6 Å for Sn", "note": "The lattice lengths are the unstrained crystal's, and the bare levels the strained film's.", "bare_work_function_eV": 3.83}, "fit": "2 cells of V₃Sn(110) on 3 of InGaP₂(100), with [1-10] along [011], in 68.2 Å² and 136 atoms; the film is strained by +0.3% and −1.0% in the plane and +0.5% along its normal", "values": {"electron_barrier_eV": 0.7, "hole_barrier_eV": 1.08, "work_of_separation_J_per_m2": 4.02, "shortest_distance_across_A": 2.26, "interface_dipole_eV": -0.85}, "standard_errors": {}, "definitions": {"electron_barrier_eV": "The substrate's conduction edge less the Fermi level.", "hole_barrier_eV": "The Fermi level less the substrate's valence edge.", "work_of_separation_J_per_m2": "The energy to part the interface into two relaxed slabs, with the film still strained.", "shortest_distance_across_A": "The shortest distance between an atom of the substrate and one of the film.", "interface_dipole_eV": "How far joining raises the film's levels against the substrate's, from where a common vacuum level puts them."}, "search": ["the learned potential PET-MAD, with D3's dispersion, relaxed 64 placings of 6 pairs of endings, and has a work of separation of 4.21 J/m² for this one", "InGaP₂ ends, before relaxing and in one cell of its face, in GaP, InP at 2.0 Å", "V₃Sn ends, before relaxing and in one cell of its face, in V₂, V₂ at 0.9 Å, V₂ at 1.7 Å, Sn₂ at 2.6 Å", "InGaP₂'s indices are on its ordered cell's axes, and its (100) is the (110) face of its parent zincblende"], "other_endings": ["in the same DFT with InGaP₂ ending in InP, GaP at 2.0 Å, which ranks 0.48 J/m² behind: electron barrier 0.82 eV, hole barrier 0.96 eV, dipole −0.62 eV and work of separation 3.54 J/m², with a bare ionisation energy of 5.41 eV for InGaP₂ and V–P nearest across (its joined cell's furthest atom, of In, moved 2.24 Å; less sure, for a rearranged joined cell and the start of a reaction or of mixing)", "in the same DFT with V₃Sn ending in Sn, V₂ at 0.9 Å, V₂ at 1.7 Å, V₂ at 2.6 Å (the cut goes through a plane of Sn₂, and leaves it partly filled, with Sn), which ranks 1.22 J/m² behind: electron barrier 0.98 eV, hole barrier 0.80 eV, dipole −0.28 eV and work of separation 2.86 J/m², with a bare work function of 4.68 eV for V₃Sn and V–P nearest across (its joined cell's furthest atom, of P, moved 4.01 Å; less sure, for a rearranged joined cell)"], "bonding": "shortest distance across 2.26 Å (V–P, the film's atom first); contacts within 1.17 times their covalent radii and 0.7 Å of both atoms' shortest: V–P 24.9 per nm² at 2.26–2.94 Å, V–Ga 22.0 per nm² at 2.43–2.89 Å, V–In 4.4 per nm² at 2.82–2.98 Å", "structure": {"cell_A": [[3.985, 5.709, 0.0], [-7.969, 5.709, 0.0], [0.0, 0.0, 50.4]], "symbols": "In P Ga P In P Ga P In P Ga P In P Ga P In P Ga P In P Ga P In P Ga P In P Ga P In P Ga P In P Ga P In P Ga P In P Ga P In P Ga P In P Ga P In P Ga P In P Ga P In P Ga P In P Ga P Sn Sn V V V V V V Sn Sn V V V V V V Sn Sn V V V V V V Sn Sn V V V V V V Sn Sn V V V V V V Sn Sn V V V V V V Sn Sn V V V V V V Sn Sn V V V V V V", "substrate_atoms": 72, "positions_from_the_learned_potential_A": [[-3.99, 5.31, 7.71], [-2.0, 9.66, 7.14], [-1.99, 8.55, 9.25], [-3.98, 7.24, 9.28], [-3.98, 5.7, 11.31], [-1.99, 9.84, 11.28], [-1.99, 8.56, 13.28], [-3.98, 7.26, 13.28], [-3.98, 5.71, 15.27], [-1.99, 9.87, 15.27], [-1.99, 8.56, 17.26], [-3.98, 7.26, 17.26], [-3.98, 5.71, 19.26], [-1.99, 9.87, 19.26], [-1.99, 8.56, 21.25], [-3.98, 7.26, 21.25], [-3.98, 5.71, 23.24], [-1.99, 9.87, 23.24], [-1.96, 8.5, 25.17], [-4.03, 7.41, 25.12], [-4.02, 5.57, 26.72], [-2.05, 9.86, 27.05], [-1.59, 9.41, 29.37], [-4.43, 6.13, 29.12], [-3.99, 11.01, 7.71], [1.99, 3.95, 7.14], [-5.98, 8.55, 9.25], [0.0, 1.53, 9.28], [-3.98, 11.41, 11.31], [1.99, 4.13, 11.28], [1.99, 2.85, 13.28], [-0.0, 1.55, 13.28], [0.0, 0.0, 15.27], [1.99, 4.16, 15.27], [1.99, 2.85, 17.26], [-0.0, 1.55, 17.26], [0.0, 0.0, 19.26], [1.99, 4.16, 19.26], [1.99, 2.85, 21.25], [-0.0, 1.55, 21.25], [0.0, 0.0, 23.24], [1.99, 4.16, 23.24], [1.93, 2.94, 25.35], [0.0, 1.52, 25.33], [0.03, 0.13, 27.47], [2.02, 4.06, 27.66], [-5.64, 8.27, 29.54], [2.41, 6.8, 29.9], [-0.01, 5.31, 7.71], [-2.0, 3.95, 7.14], [-1.99, 2.84, 9.25], [0.0, 7.24, 9.28], [0.0, 5.7, 11.31], [-1.99, 4.13, 11.28], [-1.99, 2.85, 13.28], [-0.0, 7.26, 13.28], [0.0, 5.71, 15.27], [-1.99, 4.16, 15.27], [-1.99, 2.85, 17.26], [-0.0, 7.26, 17.26], [0.0, 5.71, 19.26], [-1.99, 4.16, 19.26], [-1.99, 2.85, 21.25], [-0.0, 7.26, 21.25], [0.0, 5.71, 23.24], [-1.99, 4.16, 23.24], [-1.97, 2.8, 25.14], [0.04, 7.2, 25.3], [0.05, 6.01, 27.58], [-1.87, 4.3, 26.89], [-2.8, 3.3, 28.72], [-1.45, 5.4, 29.98], [-5.55, 8.23, 43.26], [2.39, 6.79, 43.26], [-0.06, 3.27, 42.3], [-7.09, 6.05, 42.31], [2.4, 4.66, 41.44], [0.41, 6.08, 41.4], [-1.05, 1.85, 40.66], [-6.11, 7.47, 40.66], [-3.58, 11.08, 39.71], [0.41, 3.94, 39.71], [1.89, 6.09, 38.87], [-5.06, 8.93, 38.87], [0.41, 1.8, 38.01], [-1.58, 3.23, 37.99], [0.91, 4.65, 37.13], [-4.08, 10.37, 37.13], [-5.57, 8.22, 36.25], [2.4, 6.8, 36.25], [-0.1, 3.23, 35.42], [-7.05, 6.08, 35.4], [2.4, 4.65, 34.55], [0.41, 6.1, 34.52], [-1.06, 1.82, 33.67], [-6.1, 7.51, 33.65], [-3.59, 11.06, 32.8], [0.42, 3.93, 32.8], [1.86, 6.05, 32.04], [-5.03, 8.98, 31.86], [0.37, 1.78, 31.13], [-1.55, 3.24, 31.09], [0.9, 4.78, 30.13], [-4.21, 10.52, 30.09], [-1.56, 5.37, 43.26], [-1.6, 9.65, 43.26], [-4.04, 6.12, 42.3], [-3.1, 3.2, 42.31], [-1.59, 7.51, 41.44], [-3.57, 8.94, 41.4], [-5.03, 4.71, 40.66], [-2.12, 4.61, 40.66], [0.41, 8.23, 39.71], [-3.57, 6.8, 39.71], [-2.09, 8.95, 38.87], [-1.08, 6.08, 38.87], [-3.58, 4.66, 38.01], [-5.57, 6.08, 37.99], [-3.07, 7.51, 37.13], [-0.1, 7.52, 37.13], [-1.58, 5.37, 36.25], [-1.58, 9.65, 36.25], [-4.09, 6.08, 35.4], [-3.07, 3.23, 35.41], [-1.58, 7.52, 34.53], [-3.57, 8.93, 34.51], [-5.09, 4.64, 33.65], [-2.1, 4.66, 33.68], [-3.57, 2.57, 32.78], [-3.63, 6.79, 32.8], [-2.11, 8.93, 31.84], [-1.05, 6.15, 32.11], [-3.55, 4.68, 30.97], [-5.65, 6.03, 31.04], [-2.92, 7.35, 30.27], [0.04, 7.37, 30.15]], "relaxed_positions_A": [[-3.99, 5.31, 7.71], [-2.0, 9.66, 7.14], [-1.99, 8.55, 9.25], [-3.98, 7.24, 9.28], [-3.98, 5.7, 11.31], [-1.99, 9.84, 11.28], [-1.99, 8.56, 13.28], [-3.98, 7.26, 13.28], [-3.98, 5.71, 15.27], [-1.99, 9.87, 15.27], [-1.99, 8.56, 17.26], [-3.98, 7.26, 17.26], [-3.98, 5.71, 19.26], [-1.99, 9.87, 19.26], [-1.99, 8.56, 21.25], [-3.98, 7.26, 21.25], [-3.98, 5.71, 23.24], [-1.99, 9.87, 23.24], [-1.97, 8.51, 25.18], [-4.04, 7.41, 25.11], [-3.99, 5.54, 26.7], [-2.05, 9.86, 27.06], [-1.61, 9.43, 29.39], [-4.37, 6.06, 29.12], [-3.99, 11.01, 7.71], [1.99, 3.95, 7.14], [-5.98, 8.55, 9.25], [0.0, 1.53, 9.28], [-3.98, 11.41, 11.31], [1.99, 4.13, 11.28], [1.99, 2.85, 13.28], [0.0, 1.55, 13.28], [0.0, 0.0, 15.27], [1.99, 4.16, 15.27], [1.99, 2.85, 17.26], [0.0, 1.55, 17.26], [0.0, 0.0, 19.26], [1.99, 4.16, 19.26], [1.99, 2.85, 21.25], [0.0, 1.55, 21.25], [0.0, 0.0, 23.24], [1.99, 4.16, 23.24], [1.93, 2.97, 25.39], [0.0, 1.53, 25.33], [0.06, 0.15, 27.48], [2.04, 4.1, 27.74], [-5.58, 8.2, 29.5], [2.41, 6.79, 29.9], [-0.01, 5.31, 7.71], [-2.0, 3.95, 7.14], [-1.99, 2.84, 9.25], [0.0, 7.24, 9.28], [0.0, 5.7, 11.31], [-1.99, 4.13, 11.28], [-1.99, 2.85, 13.28], [0.0, 7.26, 13.28], [0.0, 5.71, 15.27], [-1.99, 4.16, 15.27], [-1.99, 2.85, 17.26], [0.0, 7.26, 17.26], [0.0, 5.71, 19.26], [-1.99, 4.16, 19.26], [-1.99, 2.85, 21.25], [0.0, 7.26, 21.25], [0.0, 5.71, 23.24], [-1.99, 4.16, 23.24], [-1.98, 2.8, 25.14], [0.03, 7.2, 25.28], [0.03, 6.04, 27.59], [-1.85, 4.27, 26.92], [-2.85, 3.23, 28.7], [-1.42, 5.39, 30.0], [-5.54, 8.22, 43.28], [2.4, 6.79, 43.28], [-0.05, 3.26, 42.33], [-7.08, 6.05, 42.33], [2.41, 4.65, 41.46], [0.42, 6.08, 41.42], [-1.04, 1.84, 40.69], [-6.1, 7.46, 40.69], [-3.57, 11.08, 39.73], [0.42, 3.93, 39.73], [1.9, 6.08, 38.89], [-5.05, 8.93, 38.89], [0.42, 1.79, 38.03], [-1.58, 3.22, 38.01], [0.92, 4.65, 37.16], [-4.07, 10.36, 37.15], [-5.56, 8.22, 36.27], [2.41, 6.79, 36.27], [-0.09, 3.23, 35.45], [-7.04, 6.06, 35.41], [2.4, 4.65, 34.57], [0.43, 6.08, 34.53], [-1.04, 1.8, 33.67], [-6.11, 7.49, 33.64], [-3.6, 11.03, 32.8], [0.42, 3.93, 32.82], [1.85, 6.05, 32.03], [-5.04, 8.95, 31.82], [0.4, 1.77, 31.15], [-1.55, 3.22, 31.08], [0.93, 4.76, 30.13], [-4.23, 10.46, 30.05], [-1.55, 5.37, 43.28], [-1.59, 9.64, 43.28], [-4.03, 6.11, 42.33], [-3.09, 3.19, 42.33], [-1.58, 7.5, 41.46], [-3.57, 8.93, 41.42], [-5.02, 4.7, 40.69], [-2.11, 4.61, 40.69], [0.41, 8.22, 39.73], [-3.57, 6.79, 39.73], [-2.08, 8.94, 38.89], [-1.07, 6.07, 38.89], [-3.57, 4.65, 38.03], [-5.56, 6.08, 38.01], [-3.06, 7.5, 37.16], [-0.09, 7.51, 37.15], [-1.57, 5.36, 36.27], [-1.57, 9.64, 36.27], [-4.08, 6.08, 35.43], [-3.06, 3.22, 35.45], [-1.58, 7.5, 34.55], [-3.56, 8.93, 34.54], [-5.09, 4.64, 33.65], [-2.11, 4.64, 33.68], [-3.56, 2.55, 32.81], [-3.62, 6.79, 32.83], [-2.09, 8.93, 31.84], [-1.07, 6.14, 32.13], [-3.54, 4.66, 31.0], [-5.62, 6.05, 31.07], [-2.95, 7.39, 30.27], [0.01, 7.35, 30.16]], "largest_force_eV_per_A": 0.036}, "notes_on_the_results": {"warnings": ["The joined cell has rearranged, moving an atom of P in InGaP₂ by 2.5 Å, and another search could end elsewhere."]}, "run_times": ["structure search with the learned potential PET-MAD and D3 (136 atoms): 458 s on 16 vCPUs (AMD EPYC).", "r²SCAN+rVV10 potentials and edges of a bulk crystal in our DFT code (4 atoms): 5 s on 16 vCPUs (AMD EPYC).", "HSE06 band edges of a bulk crystal in our DFT code (4 atoms): 8 s on 16 vCPUs (AMD EPYC).", "r²SCAN+rVV10 relaxation of a slab in our DFT code, 7 runs (64 to 136 atoms): 36 to 419 s each on 16 vCPUs (AMD EPYC, Intel Xeon).", "r²SCAN+rVV10 single point of a slab in our DFT code, 3 runs (136 atoms): 288 to 440 s each on 60 vCPUs (AMD EPYC, Intel Xeon).", "r²SCAN+rVV10 single point of a slab in our DFT code, 4 runs (64 to 72 atoms): 102 to 309 s each on 16 vCPUs (AMD EPYC, Intel Xeon)."]}